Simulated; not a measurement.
{"formula": "Ca2Cu3In", "space_group": "Fmmm", "property": "orbital make-up of the electronic states", "method": {"name": "r²SCAN, with Löwdin's projections of the states", "program": "our DFT code", "known_error": "In our tests on 61 crystals, our DFT code and VASP agreed within 0.05 eV on a centre and 1 point on a share nine times in ten, but another choice of orbitals often changes a share by 10 to 60% of itself, and typically moves a centre by 0.1 eV, or by 0.3 for an early metal's d and 0.7 for a metal's p."}, "notes": ["Our DFT code projects the states on free atoms' orbitals, made orthogonal by Löwdin's method, and our own script averages over energy, so counts and shares are approximate.", "A shell's centre is the mean energy of the middle 80% of its filled states, over all its element's atoms, and its marks are the means around their 10% and 90% points. Its count includes its share of the bonds, so a formally empty shell has one too.", "Energies are from the Fermi level, and states are counted down to −12 eV, or −17 for In 5s and In 5p. A shell may have gaps between its marks, so its centre is a mean and needn't be a level. Weight in a distant band can pull a mark far out, and the centre too.", "Densities of states are of both spins, and are converged to about 5%, except beside narrow peaks and in dips. Those at the Fermi level are averaged over about 0.1 eV, so beside a steep edge they take in its tail.", "The rest of the states lies in shells that aren't named, such as most elements' outer s, or in no orbital, as between the atoms. Most metals' empty p shells aren't projected on, so their neighbours' counts and shares take in part of that weight.", "The empty d shell of Ca is projected on for the shares, and not for the counts.", "The d shell of Ca is wide enough to take in part of the neighbours' states, so its weight at the Fermi level can be too high.", "These states are calculated without spin–orbit coupling, which would split In 5p."], "values": {"filled_shells": {"Cu 3d": {"electrons_per_atom": 9.8, "centre_eV": -2.86, "lower_mark_eV": -3.5, "upper_mark_eV": -2.1}, "In 5s": {"electrons_per_atom": 1.6, "centre_eV": -5.67, "lower_mark_eV": -7.1, "upper_mark_eV": -1.6}, "In 5p": {"electrons_per_atom": 3.1, "centre_eV": -1.99, "lower_mark_eV": -4.3, "upper_mark_eV": -0.2}}, "states_at_the_fermi_level_per_eV_per_atom": 0.58, "mean_states_per_eV_per_atom_in_ranges_from_the_fermi_level": {"−1.5 to 0 eV": 0.42, "−0.3 to 0 eV": 0.51, "0 to 0.3 eV": 0.65, "0 to 1.5 eV": 0.55}, "shares_at_the_fermi_level_percent": {"In 5p": 34, "Ca 3d": 27, "Cu 3d": 9, "In 5s": 2, "the rest": 28}, "states_at_the_fermi_level_per_eV_per_atom_of_its_element": {"Ca 3d": 0.48, "Cu 3d": 0.099, "In 5s": 0.056, "In 5p": 1.19}}, "structure": {"cell": {"a": 7.865, "b": 8.743, "c": 15.083}, "sites": [["Ca", "8f", 0.25, 0.25, 0.25], ["Ca", "8g", 0.2404, 0, 0], ["Cu", "8i", 0, 0, 0.1608], ["Cu", "16m", 0, 0.2594, 0.4197], ["In", "8i", 0, 0, 0.3345]], "relaxed_in": "r²SCAN", "starting_structure": "a guess, made by putting other elements into a known structure and scaling its cell"}, "ground_state": {"method": "r²SCAN", "program": "our DFT code", "energy_above_hull_meV_per_atom": 144, "magnetic_order": "none"}, "notes_on_the_results": {"notes": ["Within 1.5 eV of the Fermi level the density of states, per eV and atom and averaged over about 0.1 eV, is highest (0.70) at +0.15 eV. It stays above half of that from −0.93 to +0.42 eV. Within 1.5 eV of the Fermi level it is lowest (0.33) at +0.50 eV."]}, "run_times": {"this_property": ["Our DFT code, r²SCAN single point with density of states, 2 runs (12 atoms, 7×7×7 k-mesh, 12×12×12 k-mesh for the density of states): 45 to 49 s each on 16 vCPUs (AMD EPYC).", "Of these, the runs added for the analysis of the shells (methods run: r²SCAN) used 12 vCPU-minutes.", "Of these, the runs added for the analysis of the Fermi level (methods run: r²SCAN) used 13 vCPU-minutes.", "A calculation may also rest on runs that weren't added for it."]}}